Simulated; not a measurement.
{"material": "P4₂/mnm SnO₂(100) on P2₁ Te₂O₅(001)", "family": "junctions of semiconductors and insulators", "design": {"substrate": "Te2O5", "film": "SnO2", "fit": 1}, "method": "One abrupt interface between two stoichiometric slabs in vacuum, at 0 K, with the film strained to the substrate. Indices are on the axes of each space group's standard setting. Each crystal was relaxed beforehand in r²SCAN+rVV10 in VASP. The learned potential PET-MAD ranked its faces and endings, and with D3 chose the arrangement, and but for magnetic metals and some other magnets set the film's thinning and inner displacements and each slab's far face, which DFT holds as they are. r²SCAN+rVV10 in our DFT code (PAW, 480 eV, dipole correction) relaxed up to 6 Å on each side of the interface, and the same atoms of each slab alone, for up to three pairs of endings. The values are those of the pair with the highest work of separation less the cost of its two cuts, which is the potential's less what the bare slabs gain in DFT. Band edges are those of the unstrained bulk crystals in HSE06, plus any spin–orbit shift from r²SCAN in VASP, lined up by the atoms' potentials in each slab's middle, and followed to the interface along any field there.", "check_against_measurements": {"summary": "The valence offsets were compared with published measurements on 103 pairs, whatever face was measured, and the conduction offsets on 40, many of them derived from measured gaps. They were 0.91 and 0.93 eV off (root mean square). Half of the valence offsets were within 0.38 eV, but 19 missed by over 1 eV, and the worst by 3.9 eV. Sorted afterwards, those with a face that is said to be made neutral by a partly filled plane, or with a warning of a field, did no better than predicting no change, and those with a gap of over 6 eV were about 1.2 eV off. The work and the dipole are unchecked. About a fifth of the library was added after this comparison: most of its magnets, ordered alloys and semimetals, every crystal of over 24 atoms, and those with Pr, Nd or a noble gas.", "properties": {"valence offset": {"bar": "missed, with a mean error in a change of 0.92 eV, against a bar of 0.35 and 1.76 for predicting no change", "least_change_taken_as_resolved": "0.95 eV"}, "conduction offset": {"bar": "missed, with a mean error in a change of 0.70 eV, against a bar of 0.35 and 1.42 for predicting no change", "least_change_taken_as_resolved": "0.95 eV"}}}, "warnings": ["Nothing tests how far the two crystals would react in time, or whether this interface could be grown. Other faces, endings or oxygen contents can give very different values."], "caution": "Some of these results are doubtful; see the notes after them.", "substrate": {"formula": "Te2O5", "space_group": "P2_1", "lattice_lengths_A": [5.371, 4.681, 7.903], "face": "(001)", "cells_in_the_ending": 1, "outer_planes_before_relaxing": "O, Te at 0.8 Å, O₂ at 2.1 Å, O₂ at 3.0 Å (the cut goes through a plane of O₂, and leaves it partly filled, with O)", "on_the_relaxed_bare_face": "each element's outermost atom lies at a depth of 0.0 Å for O and 0.8 Å for Te", "hse06_gap_eV": 3.33, "r2scan_rvv10_gap_without_spin_orbit_coupling_eV": 2.56, "spin_orbit_coupling_included": true, "bare_ionisation_energy_eV": 8.29, "bare_electron_affinity_eV": 4.95}, "film": {"formula": "SnO2", "space_group": "P4_2/mnm", "lattice_lengths_A": [4.752, 4.752, 3.205], "face": "(100)", "cells_in_the_ending": 1, "outer_planes_before_relaxing": "O, Sn at 0.9 Å, O at 1.8 Å, O at 2.4 Å", "on_the_relaxed_bare_face": "each element's outermost atom lies at a depth of 0.0 Å for O and 1.0 Å for Sn", "note": "The lattice lengths are the unstrained crystal's, and the bare levels the strained film's.", "hse06_gap_eV": 2.85, "r2scan_rvv10_gap_without_spin_orbit_coupling_eV": 1.75, "spin_orbit_coupling_included": true, "bare_ionisation_energy_eV": 9.21, "bare_electron_affinity_eV": 6.36}, "fit": "5 cells of SnO₂(100) on 3 of Te₂O₅(001), with [010] along [010], in 75.4 Å² and 246 atoms; the film is strained by +0.5% and −1.5% in the plane and +0.7% along its normal", "values": {"valence_offset_eV": -0.08, "conduction_offset_eV": -0.56, "work_of_separation_J_per_m2": 1.09, "shortest_distance_across_A": 2.06, "interface_dipole_eV": 0.85, "alignment": "between types I and II, as the two valence edges are nearly level"}, "standard_errors": {}, "definitions": {"valence_offset_eV": "The film's valence edge less the substrate's.", "conduction_offset_eV": "The film's conduction edge less the substrate's.", "work_of_separation_J_per_m2": "The energy to part the interface into two relaxed slabs, with the film still strained.", "shortest_distance_across_A": "The shortest distance between an atom of the substrate and one of the film.", "interface_dipole_eV": "How far joining raises the film's levels against the substrate's, from where a common vacuum level puts them."}, "search": ["the learned potential PET-MAD, with D3's dispersion, relaxed 32 placings, and has a work of separation of 1.00 J/m² for this one", "Te₂O₅ ends, before relaxing and in one cell of its face, in O, Te at 0.8 Å, O₂ at 2.1 Å, O₂ at 3.0 Å (the cut goes through a plane of O₂, and leaves it partly filled, with O)", "SnO₂ ends, before relaxing and in one cell of its face, in O, Sn at 0.9 Å, O at 1.8 Å, O at 2.4 Å"], "other_endings": [], "bonding": "shortest distance across 2.06 Å (Sn–O, the film's atom first); contacts within 1.17 times their covalent radii and 0.7 Å of both atoms' shortest: Sn–O 4.0 per nm² at 2.06–2.09 Å, O–Te 2.7 per nm² at 2.19–2.33 Å", "structure": {"cell_A": [[4.681, 0.0, 0.0], [0.0, 16.112, 0.0], [0.0, 0.0, 56.0]], "symbols": "O Te O O O O Te Te O O O O Te O O Te O O O O Te Te O O O O Te O O Te O O O O Te Te O O O O Te O O Te O O O O Te Te O O O O Te O O Te O O O O Te Te O O O O Te O O Te O O O O Te Te O O O O Te O O Te O O O O Te Te O O O O Te O O Te O O O O Te Te O O O O Te O O Te O O O O Te Te O O O O Te O O Sn O O Sn O O Sn O O Sn O O Sn O O Sn O O Sn O O Sn O O Sn O O Sn O O Sn O O Sn O O Sn O O Sn O O Sn O O Sn O O Sn O O Sn O O Sn O O Sn O O Sn O O Sn O O Sn O O Sn O O Sn O O Sn O O Sn O O Sn O O Sn O O Sn O O Sn O O Sn O O Sn O O Sn O O Sn O O Sn O O Sn O O Sn O O Sn O O Sn O", "substrate_atoms": 126, "positions_from_the_learned_potential_A": [[1.76, 0.84, 6.71], [0.27, 1.3, 7.6], [0.95, 2.68, 8.83], [0.42, 5.3, 8.98], [3.0, 1.24, 9.8], [3.07, 3.91, 9.84], [1.83, 2.62, 10.51], [4.15, 5.28, 10.66], [0.73, 3.98, 11.33], [0.68, 1.3, 11.36], [2.79, 2.54, 12.17], [3.33, 5.24, 12.35], [2.35, 1.25, 13.53], [3.99, 1.57, 14.37], [1.65, 2.97, 14.47], [0.01, 3.29, 15.3], [0.98, 4.67, 16.48], [0.44, 2.01, 16.66], [3.06, 3.3, 17.46], [3.05, 0.62, 17.5], [1.84, 4.66, 18.13], [4.18, 1.94, 18.33], [0.71, 0.62, 18.96], [0.72, 3.31, 19.0], [2.78, 4.59, 19.8], [3.33, 1.94, 19.98], [2.35, 3.32, 21.16], [3.99, 3.63, 22.0], [1.65, 5.04, 22.09], [0.01, 5.35, 22.93], [0.98, 1.37, 24.05], [0.47, 4.06, 24.26], [2.95, 5.26, 25.13], [3.12, 2.57, 24.95], [1.85, 1.33, 25.71], [4.14, 3.93, 25.88], [0.78, 2.7, 26.54], [0.68, 0.04, 26.61], [2.88, 1.29, 27.3], [3.24, 3.77, 27.48], [2.41, 0.04, 28.73], [3.81, 0.69, 29.72], [1.76, 6.21, 6.71], [0.27, 6.67, 7.6], [0.95, 8.05, 8.83], [0.42, 10.67, 8.98], [3.0, 6.61, 9.8], [3.07, 9.28, 9.84], [1.83, 7.99, 10.51], [4.15, 10.65, 10.66], [0.73, 9.35, 11.33], [0.68, 6.67, 11.36], [2.79, 7.91, 12.17], [3.33, 10.61, 12.35], [2.35, 6.62, 13.53], [3.99, 6.94, 14.37], [1.65, 8.34, 14.47], [0.01, 8.66, 15.3], [0.98, 10.04, 16.48], [0.44, 7.38, 16.66], [3.06, 8.67, 17.46], [3.05, 5.99, 17.5], [1.84, 10.03, 18.13], [4.18, 7.31, 18.33], [0.71, 5.99, 18.96], [0.72, 8.68, 19.0], [2.78, 9.96, 19.8], [3.33, 7.31, 19.98], [2.35, 8.69, 21.16], [3.99, 9.0, 22.0], [1.65, 10.41, 22.09], [0.01, 10.72, 22.93], [0.94, 6.71, 24.23], [0.4, 9.42, 24.31], [2.95, 10.62, 25.16], [3.1, 7.88, 25.26], [1.79, 6.63, 25.92], [4.14, 9.32, 26.0], [0.76, 8.09, 26.7], [0.54, 5.34, 26.68], [2.6, 6.44, 27.71], [3.23, 9.24, 27.67], [2.19, 4.82, 28.81], [3.72, 4.73, 29.84], [1.76, 11.58, 6.71], [0.27, 12.04, 7.6], [0.95, 13.42, 8.83], [0.42, 16.04, 8.98], [3.0, 11.98, 9.8], [3.07, 14.65, 9.84], [1.83, 13.36, 10.51], [4.15, 16.02, 10.66], [0.73, 14.72, 11.33], [0.68, 12.04, 11.36], [2.79, 13.28, 12.17], [3.33, 15.98, 12.35], [2.35, 11.99, 13.53], [3.99, 12.31, 14.37], [1.65, 13.71, 14.47], [0.01, 14.03, 15.3], [0.98, 15.41, 16.48], [0.44, 12.75, 16.66], [3.06, 14.04, 17.46], [3.05, 11.36, 17.5], [1.84, 15.4, 18.13], [4.18, 12.69, 18.33], [0.71, 11.36, 18.96], [0.72, 14.05, 19.0], [2.78, 15.33, 19.8], [3.33, 12.68, 19.98], [2.35, 14.06, 21.16], [3.99, 14.37, 22.0], [1.65, 15.78, 22.09], [0.01, 16.1, 22.93], [0.97, 12.09, 24.17], [0.46, 14.8, 24.3], [2.99, 15.98, 25.06], [3.12, 13.31, 25.21], [1.81, 12.05, 25.85], [4.19, 14.73, 25.97], [0.78, 13.48, 26.67], [0.59, 10.76, 26.69], [2.73, 11.98, 27.55], [3.38, 14.73, 27.73], [2.25, 10.54, 28.8], [3.74, 10.8, 29.85], [3.36, 4.18, 49.29], [2.76, 5.79, 48.26], [1.67, 4.18, 47.4], [4.08, 5.79, 46.72], [0.36, 4.18, 45.84], [1.28, 5.79, 44.93], [3.62, 4.18, 44.37], [2.71, 5.79, 43.45], [1.82, 4.18, 42.51], [4.16, 5.79, 42.0], [0.37, 4.18, 41.06], [1.26, 5.78, 40.12], [3.6, 4.17, 39.61], [2.71, 5.79, 38.67], [1.82, 4.18, 37.72], [4.16, 5.79, 37.22], [0.37, 4.18, 36.27], [1.28, 5.79, 35.36], [3.62, 4.16, 34.78], [2.71, 5.77, 33.89], [1.72, 4.21, 32.95], [4.11, 5.85, 32.37], [0.27, 4.18, 31.43], [1.31, 5.85, 30.55], [3.36, 7.4, 49.29], [2.76, 9.01, 48.26], [1.67, 7.4, 47.4], [4.08, 9.01, 46.72], [0.36, 7.4, 45.84], [1.28, 9.01, 44.93], [3.62, 7.4, 44.37], [2.71, 9.01, 43.45], [1.82, 7.4, 42.51], [4.16, 9.02, 42.0], [0.37, 7.4, 41.06], [1.26, 9.01, 40.12], [3.6, 7.4, 39.61], [2.71, 9.01, 38.67], [1.82, 7.4, 37.72], [4.16, 9.02, 37.22], [0.37, 7.4, 36.27], [1.28, 9.02, 35.37], [3.63, 7.4, 34.81], [2.7, 9.02, 33.9], [1.78, 7.4, 33.05], [4.04, 8.98, 32.34], [0.5, 7.42, 31.54], [1.2, 9.01, 30.54], [3.36, 10.62, 49.29], [2.76, 12.23, 48.26], [1.67, 10.62, 47.4], [4.08, 12.23, 46.72], [0.36, 10.62, 45.84], [1.28, 12.23, 44.93], [3.62, 10.62, 44.37], [2.71, 12.23, 43.45], [1.82, 10.63, 42.51], [4.16, 12.24, 42.0], [0.37, 10.62, 41.06], [1.26, 12.23, 40.12], [3.6, 10.62, 39.61], [2.71, 12.23, 38.67], [1.82, 10.63, 37.72], [4.16, 12.24, 37.22], [0.37, 10.62, 36.27], [1.29, 12.22, 35.38], [3.64, 10.62, 34.79], [2.7, 12.22, 33.91], [1.74, 10.62, 32.99], [4.06, 12.26, 32.38], [0.3, 10.63, 31.47], [1.24, 12.22, 30.56], [3.36, 13.84, 49.29], [2.76, 15.45, 48.26], [1.67, 13.84, 47.4], [4.08, 15.45, 46.72], [0.36, 13.84, 45.84], [1.28, 15.45, 44.93], [3.62, 13.84, 44.37], [2.71, 15.46, 43.45], [1.82, 13.85, 42.51], [4.16, 15.46, 42.0], [0.37, 13.84, 41.06], [1.26, 15.45, 40.12], [3.6, 13.84, 39.61], [2.71, 15.46, 38.67], [1.82, 13.85, 37.72], [4.16, 15.46, 37.22], [0.37, 13.84, 36.27], [1.29, 15.46, 35.37], [3.63, 13.85, 34.81], [2.71, 15.47, 33.88], [1.76, 13.83, 33.09], [4.05, 15.41, 32.31], [0.5, 13.8, 31.56], [1.33, 15.38, 30.64], [3.36, 0.95, 49.29], [2.76, 2.56, 48.26], [1.67, 0.95, 47.4], [4.08, 2.56, 46.72], [0.36, 0.95, 45.84], [1.28, 2.56, 44.93], [3.62, 0.96, 44.37], [2.71, 2.57, 43.45], [1.82, 0.96, 42.51], [4.16, 2.57, 42.0], [0.37, 0.95, 41.06], [1.26, 2.56, 40.12], [3.6, 0.95, 39.61], [2.71, 2.57, 38.67], [1.82, 0.96, 37.72], [4.16, 2.57, 37.22], [0.37, 0.95, 36.27], [1.28, 2.57, 35.36], [3.62, 0.97, 34.78], [2.64, 2.57, 33.83], [1.71, 0.94, 32.97], [4.0, 2.56, 32.33], [0.33, 0.96, 31.41], [1.16, 2.59, 30.52]], "relaxed_positions_A": [[1.76, 0.84, 6.71], [0.27, 1.3, 7.6], [0.95, 2.68, 8.83], [0.42, 5.3, 8.98], [3.0, 1.24, 9.8], [3.07, 3.91, 9.84], [1.83, 2.62, 10.51], [4.15, 5.28, 10.66], [0.73, 3.98, 11.33], [0.68, 1.3, 11.36], [2.79, 2.54, 12.17], [3.33, 5.24, 12.35], [2.35, 1.25, 13.53], [3.99, 1.57, 14.37], [1.65, 2.97, 14.47], [0.01, 3.29, 15.3], [0.98, 4.67, 16.48], [0.44, 2.01, 16.66], [3.06, 3.3, 17.46], [3.05, 0.62, 17.5], [1.84, 4.66, 18.13], [4.18, 1.94, 18.33], [0.71, 0.62, 18.96], [0.72, 3.31, 19.0], [2.78, 4.59, 19.8], [3.33, 1.94, 19.98], [2.35, 3.32, 21.16], [3.99, 3.63, 22.0], [1.65, 5.04, 22.09], [0.01, 5.35, 22.93], [0.98, 1.36, 24.06], [0.45, 4.05, 24.25], [2.98, 5.29, 25.12], [3.08, 2.61, 24.96], [1.85, 1.34, 25.7], [4.14, 3.93, 25.87], [0.74, 2.67, 26.51], [0.7, 0.01, 26.58], [2.86, 1.31, 27.3], [3.22, 3.79, 27.45], [2.4, 0.05, 28.71], [3.82, 0.65, 29.7], [1.76, 6.21, 6.71], [0.27, 6.67, 7.6], [0.95, 8.05, 8.83], [0.42, 10.67, 8.98], [3.0, 6.61, 9.8], [3.07, 9.28, 9.84], [1.83, 7.99, 10.51], [4.15, 10.65, 10.66], [0.73, 9.35, 11.33], [0.68, 6.67, 11.36], [2.79, 7.91, 12.17], [3.33, 10.61, 12.35], [2.35, 6.62, 13.53], [3.99, 6.94, 14.37], [1.65, 8.34, 14.47], [0.01, 8.66, 15.3], [0.98, 10.04, 16.48], [0.44, 7.38, 16.66], [3.06, 8.67, 17.46], [3.05, 5.99, 17.5], [1.84, 10.03, 18.13], [4.18, 7.31, 18.33], [0.71, 5.99, 18.96], [0.72, 8.68, 19.0], [2.78, 9.96, 19.8], [3.33, 7.31, 19.98], [2.35, 8.69, 21.16], [3.99, 9.0, 22.0], [1.65, 10.41, 22.09], [0.01, 10.72, 22.93], [0.94, 6.7, 24.23], [0.38, 9.42, 24.3], [2.98, 10.65, 25.15], [3.05, 7.93, 25.25], [1.79, 6.64, 25.91], [4.14, 9.33, 25.99], [0.71, 8.05, 26.68], [0.57, 5.32, 26.65], [2.59, 6.46, 27.7], [3.23, 9.27, 27.64], [2.2, 4.83, 28.79], [3.73, 4.74, 29.81], [1.76, 11.58, 6.71], [0.27, 12.04, 7.6], [0.95, 13.42, 8.83], [0.42, 16.04, 8.98], [3.0, 11.98, 9.8], [3.07, 14.65, 9.84], [1.83, 13.36, 10.51], [4.15, 16.02, 10.66], [0.73, 14.72, 11.33], [0.68, 12.04, 11.36], [2.79, 13.28, 12.17], [3.33, 15.98, 12.35], [2.35, 11.99, 13.53], [3.99, 12.31, 14.37], [1.65, 13.71, 14.47], [0.01, 14.03, 15.3], [0.98, 15.41, 16.48], [0.44, 12.75, 16.66], [3.06, 14.04, 17.46], [3.05, 11.36, 17.5], [1.84, 15.4, 18.13], [4.18, 12.69, 18.33], [0.71, 11.36, 18.96], [0.72, 14.05, 19.0], [2.78, 15.33, 19.8], [3.33, 12.68, 19.98], [2.35, 14.06, 21.16], [3.99, 14.37, 22.0], [1.65, 15.78, 22.09], [0.01, 16.1, 22.93], [0.97, 12.08, 24.17], [0.43, 14.79, 24.29], [3.02, 16.02, 25.06], [3.06, 13.36, 25.2], [1.81, 12.06, 25.84], [4.18, 14.74, 25.96], [0.72, 13.45, 26.64], [0.62, 10.73, 26.67], [2.71, 12.0, 27.54], [3.36, 14.76, 27.7], [2.26, 10.56, 28.79], [3.75, 10.79, 29.82], [3.36, 4.17, 49.26], [2.76, 5.78, 48.23], [1.66, 4.17, 47.37], [4.08, 5.78, 46.69], [0.36, 4.17, 45.81], [1.28, 5.78, 44.9], [3.62, 4.17, 44.34], [2.71, 5.78, 43.42], [1.82, 4.18, 42.48], [4.16, 5.79, 41.98], [0.37, 4.17, 41.03], [1.26, 5.78, 40.09], [3.6, 4.17, 39.58], [2.71, 5.78, 38.64], [1.82, 4.18, 37.69], [4.16, 5.79, 37.19], [0.37, 4.17, 36.24], [1.28, 5.78, 35.33], [3.63, 4.16, 34.74], [2.71, 5.77, 33.86], [1.72, 4.2, 32.92], [4.1, 5.85, 32.33], [0.27, 4.17, 31.4], [1.33, 5.85, 30.53], [3.36, 7.39, 49.26], [2.76, 9.01, 48.23], [1.66, 7.39, 47.37], [4.08, 9.01, 46.69], [0.36, 7.39, 45.81], [1.28, 9.01, 44.9], [3.62, 7.4, 44.34], [2.71, 9.01, 43.42], [1.82, 7.4, 42.48], [4.16, 9.01, 41.98], [0.37, 7.4, 41.03], [1.26, 9.0, 40.09], [3.6, 7.39, 39.58], [2.71, 9.01, 38.64], [1.82, 7.4, 37.69], [4.16, 9.01, 37.19], [0.37, 7.4, 36.24], [1.29, 9.01, 35.34], [3.63, 7.4, 34.77], [2.7, 9.01, 33.87], [1.77, 7.4, 33.02], [4.03, 8.98, 32.32], [0.49, 7.42, 31.51], [1.22, 9.01, 30.53], [3.36, 10.62, 49.26], [2.76, 12.23, 48.23], [1.66, 10.62, 47.37], [4.08, 12.23, 46.69], [0.36, 10.62, 45.81], [1.28, 12.23, 44.9], [3.62, 10.62, 44.34], [2.71, 12.23, 43.42], [1.82, 10.62, 42.48], [4.16, 12.23, 41.98], [0.37, 10.62, 41.03], [1.26, 12.22, 40.09], [3.6, 10.61, 39.58], [2.71, 12.23, 38.64], [1.82, 10.62, 37.69], [4.16, 12.23, 37.19], [0.37, 10.62, 36.24], [1.29, 12.22, 35.35], [3.65, 10.61, 34.76], [2.71, 12.22, 33.89], [1.74, 10.62, 32.97], [4.05, 12.26, 32.35], [0.3, 10.62, 31.46], [1.26, 12.21, 30.54], [3.36, 13.84, 49.26], [2.76, 15.45, 48.23], [1.66, 13.84, 47.37], [4.08, 15.45, 46.69], [0.36, 13.84, 45.81], [1.28, 15.45, 44.9], [3.62, 13.84, 44.34], [2.71, 15.45, 43.42], [1.82, 13.85, 42.48], [4.16, 15.46, 41.98], [0.37, 13.84, 41.03], [1.26, 15.45, 40.09], [3.6, 13.84, 39.58], [2.71, 15.45, 38.64], [1.82, 13.85, 37.69], [4.16, 15.46, 37.19], [0.37, 13.84, 36.24], [1.29, 15.46, 35.33], [3.64, 13.84, 34.77], [2.72, 15.47, 33.86], [1.76, 13.83, 33.06], [4.05, 15.4, 32.28], [0.5, 13.8, 31.53], [1.36, 15.37, 30.63], [3.36, 0.95, 49.26], [2.76, 2.56, 48.23], [1.66, 0.95, 47.37], [4.08, 2.56, 46.69], [0.36, 0.95, 45.81], [1.28, 2.56, 44.9], [3.62, 0.95, 44.34], [2.71, 2.56, 43.42], [1.82, 0.96, 42.48], [4.16, 2.57, 41.98], [0.37, 0.95, 41.03], [1.26, 2.56, 40.09], [3.6, 0.95, 39.58], [2.71, 2.56, 38.64], [1.82, 0.96, 37.69], [4.16, 2.57, 37.19], [0.37, 0.95, 36.24], [1.28, 2.57, 35.33], [3.63, 0.97, 34.74], [2.64, 2.57, 33.81], [1.71, 0.93, 32.95], [3.99, 2.56, 32.29], [0.33, 0.95, 31.4], [1.16, 2.58, 30.49]], "largest_force_eV_per_A": 0.062}, "notes_on_the_results": {"warnings": ["Te₂O₅'s bare levels, and so the dipole, are those of its partly filled plane, and may be far from a real surface's. So may the line-up, where the crystals hardly bond."]}, "run_times": ["structure search with the learned potential PET-MAD and D3 (246 atoms): 972 s on 16 vCPUs (Intel Xeon).", "r²SCAN+rVV10 potentials and edges of a bulk crystal in our DFT code, 2 runs (6 to 14 atoms): 6 to 13 s each on 16 vCPUs (AMD EPYC, Intel Xeon).", "HSE06 band edges of a bulk crystal in our DFT code, 2 runs (6 to 14 atoms): 5 to 17 s each on 16 vCPUs (AMD EPYC).", "r²SCAN+rVV10 relaxation of a slab in our DFT code, 3 runs (120 to 246 atoms): 154 to 1,146 s each on 16 vCPUs (AMD EPYC).", "r²SCAN+rVV10 single point of a slab in our DFT code (246 atoms): 263 s on 60 vCPUs (Intel Xeon).", "r²SCAN+rVV10 single point of a slab in our DFT code, 2 runs (120 to 126 atoms): 77 to 98 s each on 16 vCPUs (AMD EPYC)."]}